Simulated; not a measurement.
{"series": "Co clusters on Si(100)-(2×1), with one OH and one H on each dimer, and every OH on the same side of the row", "what_changes": "the number of atoms", "about": "These values are gathered from the members' own records, and the series may have further members that aren't given here. A pair of members is compared in the methods that have both. The methods disagree on it if two put it in opposite orders, each by more than any stated margin, and it's otherwise too close to tell if one is within that margin. Signs are counted likewise. A percentage is null where the mean size is within the margin. Agreement between methods doesn't show that they're right.", "quantities": [{"quantity": "energy per atom over the bulk metal, in eV", "methods_and_checks": ["Slab DFT in our DFT code, on the lowest flat and heaped clusters that a search with learned potentials and DFT found. Each semilocal method relaxed those, and any hybrid's or VASP's values are single points. A positive binding is a gain. One that breaks or much stretches a bond of the slab counts as reacted, and is used only where no other was found, or where most clusters react. A cluster is heaped if an atom sits on top of others, or stands over 1.2 Å above one and clearly further from the slab, so an upright one counts. Any other is called flat, and can be tilted, puckered or even three-dimensional. Either may be a saddle. This method missed our own marks against measurements. In r²SCAN+rVV10, dimers' binding on metals had a median error of 47% (0.09 eV; always guessing the measured median gives 34%), too strong in 6 of 14, with the right sign in 10 of 11 changes over 0.1 eV. Lone atoms' binding, nearly all on metals, had a median error of 26% (0.53 eV; always guessing the measured median gives 15%), too strong in 21 of 26, with the right sign in 48 of 62 changes over 0.1 eV. Whether the flat cluster of six is the lower gave the observed wetting in 50 of 59 pairs, and wrongly said 'wets' in 9 and 'does not wet' in 0, while guessing that metals alone are wetted gets 50. No nitride, silica or passivated face was among these. The search can miss a form's lowest cluster, and the slab, its mesh or a sheet's cell can be too small. A search of twice the effort from another seed, on 25 random pairs whose surface mostly stays intact, ended over 0.1 eV lower for 8 of 129 structures and as much higher for 1 (by at most 1.2 eV, or 11% of that one's binding against free atoms). It found 6 forms that the first hadn't, and missed 3. With a denser mesh (and a metal one layer thicker) or a wider sheet, the binding per atom of 12 clusters of four against free atoms moved by at most 0.09 eV (2%). Heaped less flat moved by at most 0.11 eV (10% of its mean size), but for one case whose new search missed the lowest heap, by 2.0 eV."], "members": [{"member": "2 atoms", "note": "The surface reacts, and a lower structure may well have been missed.", "r²SCAN+rVV10": 1.44, "PBEsol": 1.15, "rev-vdW-DF2": 1.4}, {"member": "3 atoms", "note": "The cluster that the energies use lies wholly beneath the slab's top layer, so they say nothing of how the metal binds to this surface or wets it. The surface reacts, and a lower structure may well have been missed.", "r²SCAN+rVV10": 1.19, "PBEsol": 0.78, "rev-vdW-DF2": 1.1}], "agreement": {"margin": 0.04, "all methods": {"on_each_member's_sign": {"agree": 2, "disagree": 0}, "on_each_pair's_order": {"agree": 1, "disagree": 0}}, "PBEsol against r²SCAN+rVV10": {"on_each_member's_sign": {"agree": 2, "disagree": 0}, "on_each_pair's_order": {"agree": 1, "disagree": 0}, "mean_difference": -0.35, "mean_absolute_difference_as_percent_of_the_mean_size": 26.6, "mean_absolute_difference_in_changes_between_members_as_percent_of_their_mean_size": 48.0}, "rev-vdW-DF2 against r²SCAN+rVV10": {"on_each_member's_sign": {"agree": 2, "disagree": 0}, "on_each_pair's_order": {"agree": 1, "disagree": 0}, "mean_difference": -0.065, "mean_absolute_difference_as_percent_of_the_mean_size": 4.9, "mean_absolute_difference_in_changes_between_members_as_percent_of_their_mean_size": 20.0}}}]}